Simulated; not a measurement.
{"title": "Electromigration barriers: the Sc antisite with a vacancy in Al2Sc", "crystal": {"formula": "Al2Sc", "structure": "C15", "space group": "Fd-3m (227)", "r²SCAN conventional cell's edges in Å, and its angles": [7.557, 7.557, 7.557, 90.0, 90.0, 90.0]}, "method": "Plane-wave PAW DFT in our DFT code, in a periodic cell of 96 sites, at the perfect crystal's lattice at 0 K, with no spin–orbit coupling or zero-point energy. The learned potential PET-MAD proposed the starting structures, and gives none of the values. Structures and vibrations are r²SCAN's, without spin, with 0.25 eV of Gaussian smearing and k-points about 0.24 Å⁻¹ apart. Energies are single points on an interpolated mesh that is three times as fine, extrapolated from 0.15 eV of smearing to none, each with a search for lower electronic and magnetic states at 0.42 Å⁻¹. PBEsol and RPBE take those structures, scaled to their own volumes of the crystal. The smooth cutoff's middle is 360 eV in r²SCAN and 360 eV in the others. Each energy is corrected to zero pressure, by r²SCAN's stress and bulk modulus. The vibrations of the saddle of hop 3 were run separately, in 4 minutes on an H100, and aren't among its listed runs.", "lab_check": "This method missed its lab check. The main method differed from the measured values of 12 energies of vacancies' formation and migration by 12% on average; 5 elements' activation energies of self-diffusion by 3% on average; 5 elements' diffusion coefficients at high temperatures by a factor of 6.9 on average (all too low); 7 tracers' activation energies in compounds by 27% on average (5 too high); and 4 tracers' diffusion coefficients in compounds by a factor of 110 on average (all too low). Those are in Al, Co, Cu, Mo, MoSi2, Ni2Si, Ni3Al, NiAl, TiAl and W, and we found no firm value for Ru, Rh or Ir. Only the compounds' tracers were outside our limits. Compounds were taken as exactly stoichiometric, though a slight excess of one element can move their energies by more than these misses.", "our_tests": "In r²SCAN, in five or six crystals of high symmetry, cells of over twice the size moved 24 single defects' formation energies by 2% on average (0.13 eV at most), and 10 vacancies' barriers by 2% (0.08 eV). One of those cells' 9 searches for an interstitial missed its lowest form, by 0.2 eV. Denser k-points moved such energies by under 1% on average, and prefactors by up to threefold. A second search, on another potential, repeated 20 of 20 defects' barriers, and VASP's single points differed on 13 by under 1% on average (0.04 eV at most). A search can still miss a lower form or route. ", "about": "As this defect travels it carries 2 Al atoms the other way and 1 Sc atom with it. A migration barrier is the highest saddle of the lowest route found on which the defect advances without end, over the lowest form that has the same atoms, which needn't lie on that route. How much it carries depends on its number too, so the activation energy adds its formation energy, with atoms taken from or given to the bulk. That is an effective energy at 300 °C, with the chemical potentials that the bulk's single defects set at the exact composition. Rates are from classical harmonic transition-state theory, with the forms in equilibrium with each other, and are poor for barriers under about 0.15 eV. All methods use r²SCAN's vibrations of all the free atoms, in which any mode under 1.0 THz counts as that, but for a saddle's unstable one. Diffusion is that of a walk on the listed hops. A hop with no prefactor of its own takes that of r²SCAN's limiting one, and a form with no vibrations of its own takes the entropy of r²SCAN's lowest. The walk's count of parallel paths can be threefold off. The temperatures stand for a working chip, an accelerated test and the hottest step in making its wiring, at zero pressure. The current's force isn't calculated here. Lengths are in Å, volumes in Å³, charges in e and moments in μB. Bader charges are rough, and are left out where the program found their basins unstable.", "search": {"about": "The potential tried hops of near atoms of either element into an empty site, and of two in a chain where one alone fell back. The defect had to stay within about 5 Å across, with at most three further misplaced atoms or empty sites. It sought no saddle over 7 eV. r²SCAN screened the likely hops by single points, and refined the lowest routes by climbing-image elastic bands.", "on the potential": {"forms": 12, "elastic bands": 33}, "in r²SCAN": {"single points": 11, "relaxations": 3, "elastic bands": 4}}, "effective formation energy of its lowest form, eV": {"r²SCAN": 2.72, "PBEsol": 2.46, "RPBE": 2.4, "spread": "0.33 eV, or 13% of their mean size"}, "binding energy of form 1 against its parts far apart (Al vacancy and Sc on Al's site), in eV, positive if bound": {"r²SCAN": 0.47, "PBEsol": 0.46, "RPBE": 0.37}, "supercell": [[7.557, 7.557, 7.557], [-7.557, 7.557, 7.557], [-7.557, -7.557, 7.557]], "perfect crystal, in r²SCAN": {"Al": {"mean Bader charge": -0.68, "mean Bader volume": 20.5}, "Sc": {"mean Bader charge": 1.36, "mean Bader volume": 12.9}}, "forms, with energies over each method's lowest": [{"form": 1, "energy, eV": {"r²SCAN": 0.0, "PBEsol": 0.0, "RPBE": 0.0}, "in r²SCAN": {"parts": [{"part": "Al vacancy", "neighbours": {"Sc": "1 at 1.70, 2 at 3.15, 1 at 3.18, 2 at 3.34, 1 at 3.37", "Al": "2 at 2.46, 1 at 2.53, 2 at 2.70"}, "neighbours in the perfect cell": {"Al": "6 at 2.67", "Sc": "6 at 3.13"}}, {"part": "Sc on Al's site", "neighbours": {"Al": "2 at 2.67, 2 at 2.98, 2 at 3.38", "Sc": "1 at 2.78, 2 at 2.98"}}], "the parts' distances from each other, from an antisite's lattice site": [2.67], "other atoms far off any site, with that distance": [["Sc", 1.06]], "structure": {"elements, in order": "Al62Sc33", "positions": [[-4.776, -2.8448, 10.3645], [2.781, 2.8076, 4.712], [0.9405, 4.7373, 8.5012], [0.9399, 2.8388, 6.6094], [-0.9471, 4.7418, 6.6266], [-0.9411, 2.8548, 8.5086], [4.7409, 8.4519, 8.4518], [4.6788, 6.4813, 6.4813], [-4.7175, 0.9208, 14.1532], [2.8394, 6.5964, 8.4777], [0.9285, 0.9106, 12.2949], [-6.5673, 6.6385, 17.9311], [-0.926, 0.9657, 10.3889], [-0.9981, -1.0485, 12.178], [-2.8409, -2.8348, 4.7221], [-10.3952, 2.8401, 10.3957], [2.8228, 4.7317, 10.3863], [-4.7297, -4.7216, 4.7269], [0.9357, 0.9391, 4.7191], [-6.6185, 6.6083, 10.3818], [-0.9512, 0.9271, 2.8151], [-0.9438, -0.9551, 4.7088], [-2.8409, 4.7222, 12.2791], [-2.8382, 2.8389, 10.397], [-4.7297, 4.727, 10.3922], [-4.7341, 2.8295, 12.2886], [0.9825, 8.4877, 12.2927], [0.9134, 6.6644, 10.3676], [-1.0589, 8.6898, 10.5472], [-0.9394, 6.6134, 12.2787], [-2.8198, 4.7366, 4.7365], [-2.8238, 2.8191, 2.819], [-4.6797, 4.734, 17.9419], [-4.6797, 2.8281, 4.7338], [-6.6213, -2.8378, 8.496], [-6.6185, -4.7321, 6.6082], [-0.9438, 4.7089, 14.1587], [-8.5082, -4.7418, 8.484], [-2.8303, 0.9704, 8.4892], [-2.8303, -0.9289, 6.5914], [-4.7069, 0.9449, 6.6116], [-4.7433, -0.9224, 8.4776], [-6.5745, 4.7358, 16.0446], [-6.6436, 2.8107, 14.2213], [-8.4964, 4.7218, 14.1702], [-8.6159, 2.9903, 16.2466], [-2.8303, 8.4893, 16.0843], [-2.8303, 6.5914, 14.185], [-4.7432, 8.4778, 14.1914], [-4.7069, 6.6117, 16.0587], [-6.6284, 4.738, 8.4675], [-6.5674, 2.8172, 6.6384], [-0.9981, 12.1781, 14.0654], [-8.483, 2.8319, 8.5226], [-2.8649, 8.6013, 8.6012], [-2.8126, 6.6612, 6.6611], [-12.2788, 0.96, 14.1896], [-4.7218, 6.6327, 8.5169], [-6.6164, 0.9443, 12.2942], [-6.6171, -0.9475, 10.3957], [-8.4981, 0.9517, 10.4117], [-8.5041, -0.9303, 12.2987], [-0.0063, -0.0245, -0.0246], [1.8393, 1.8815, 1.8815], [-3.7661, -0.0111, 3.7643], [-1.8906, 1.8961, 5.662], [-0.0401, 3.7769, 3.7769], [1.8497, 5.6663, 5.6663], [-3.7939, -3.7379, 7.5587], [-1.8177, -1.7327, 9.3057], [0.0172, 0.022, 7.5353], [1.8954, 1.8971, 9.454], [3.7791, 3.7397, 7.5315], [-1.8903, -1.9059, 1.8672], [-7.5397, -0.0216, 7.5789], [-5.6615, 1.8972, 9.4539], [-3.7613, 3.7899, 7.5724], [-1.8955, 5.704, 9.4658], [-0.0115, 7.5898, 7.5897], [1.9169, 9.4441, 9.4441], [-3.7778, -0.0254, 11.2966], [-1.8903, 1.8672, 13.208], [-0.0039, 3.7854, 11.3333], [-5.6696, -1.8863, 5.6553], [-11.3183, 0.0155, 11.3468], [-9.4524, 1.909, 13.2609], [-7.5608, 3.7764, 11.3423], [-5.6696, 5.6554, 13.2275], [-3.7939, 7.5587, 11.3759], [-1.8177, 9.3057, 13.3812], [0.2581, 11.338, 11.3378], [-5.6281, 5.6783, 5.6782], [-3.7661, 3.7643, 15.1028], [-9.4476, -1.8949, 9.453], [5.0535, 4.0113, 4.0112]]}}}, {"form": 2, "energy, eV": {"r²SCAN": 0.39, "PBEsol": 0.39, "RPBE": 0.3}, "in r²SCAN": {"parts": ["Al vacancy", "Sc on Al's site"], "the parts' distances from each other, from an antisite's lattice site": [4.63]}}, {"form": 3, "energy, eV": {"r²SCAN": 0.52, "PBEsol": 0.51, "RPBE": 0.41}, "in r²SCAN": {"parts": ["Al vacancy", "Sc on Al's site"], "the parts' distances from each other, from an antisite's lattice site": [5.34]}}], "hops, with energies likewise": [{"hop": 1, "from form": 1, "to form": 1, "moves": ["Sc goes 0.66 Å along about ⟨011⟩"], "saddle, eV": {"r²SCAN": 0.01, "PBEsol": 0.0, "RPBE": 0.01}}, {"hop": 2, "from form": 2, "to form": 1, "moves": ["Al goes 2.32 Å along about ⟨10-1⟩, from Al's site to Al's site", "Sc goes 1.02 Å along about ⟨22-1⟩, from Al's site to off the sites"], "saddle, eV": {"r²SCAN": 0.71, "PBEsol": 0.62, "RPBE": 0.54}}, {"hop": 3, "from form": 1, "to form": 1, "moves": ["Al goes 2.73 Å along about ⟨10-1⟩, from Al's site to Al's site", "Sc goes 1.47 Å along about ⟨10-1⟩"], "saddle, eV": {"r²SCAN": 1.09, "PBEsol": 0.92, "RPBE": 0.86}, "r²SCAN Vineyard prefactor from form 1, THz": 1.7}, {"hop": 4, "from form": 2, "to form": 3, "moves": ["Al goes 2.48 Å along about ⟨011⟩, from Al's site to Al's site"], "saddle, eV": {"r²SCAN": 1.13, "PBEsol": 0.97, "RPBE": 0.89}, "r²SCAN Vineyard prefactor from form 1, THz": 2.0}], "directions": {"in any direction": {"the hops in one period of r²SCAN's route, each in some orientation and sense": [4, 4, 2, 1, 3, 1, 2, 4, 4, 2, 1, 2], "limiting hop": {"r²SCAN": 4, "PBEsol": 4, "RPBE": 4}, "migration barrier, eV": {"r²SCAN": 1.13, "PBEsol": 0.97, "RPBE": 0.89, "spread": "0.24 eV, or 24% of their mean size"}, "activation energy, with its formation, eV": {"r²SCAN": 3.86, "PBEsol": 3.43, "RPBE": 3.29, "spread": "0.57 eV, or 16% of their mean size"}, "r²SCAN migration volume": 7.2, "rates": {"r²SCAN unstable mode, i THz": 3.7, "r²SCAN Vineyard prefactor from form 1, in the fixed cell, THz": 2.0, "modes too soft to be harmonic, which count as 1.0 THz, with a slightly unstable one negative": [1.0], "prefactor with thermal expansion, as used, THz": 13.0, "log10 of the passages over one such saddle each way, per second, over the number of defects in the lowest form": {"100 °C": {"r²SCAN": -2.2, "PBEsol": 0.0, "RPBE": 1.1, "spread": 3.3}, "300 °C": {"r²SCAN": 3.1, "PBEsol": 4.6, "RPBE": 5.3, "spread": 2.2}, "400 °C": {"r²SCAN": 4.6, "PBEsol": 5.9, "RPBE": 6.4, "spread": 1.8}}}, "log10 of the defect's own diffusion coefficient at 300 °C, in cm²/s": {"r²SCAN": -12.7, "PBEsol": -11.2, "RPBE": -10.6}, "limiting saddle, in r²SCAN": {"moving atoms": [{"element": "Al", "off the straight line": 0.32, "neighbours": {"Al": "2 at 2.58, 1 at 3.14, 1 at 3.17, 2 at 3.23", "Sc": "1 at 2.70, 1 at 2.87, 1 at 2.88"}}], "structure": {"elements, in order": "Al62Sc33", "positions": [[-2.8813, 10.3368, 10.3798], [-4.7653, -2.8302, 10.3649], [2.7051, 2.895, 4.8515], [1.296, 3.7455, 7.5303], [-0.9147, 4.7121, 6.6225], [-0.92, 2.8569, 8.4935], [4.6844, 8.4629, 8.5207], [4.7464, 6.6511, 6.636], [-4.7383, 0.9568, 14.1823], [2.7403, 6.4969, 8.4196], [0.9465, 0.9362, 12.2938], [-6.5933, 6.614, 17.9495], [-0.9246, 0.9619, 10.3855], [-0.9053, -0.9127, 12.2886], [-2.8718, -2.8145, 4.6876], [-10.3704, 2.8257, 10.4062], [2.7559, 4.6296, 10.2688], [-4.7225, -4.723, 4.7187], [0.8999, 1.0264, 4.8059], [-6.6016, 6.6497, 10.4346], [-0.9596, 0.9507, 2.8464], [-0.958, -0.9341, 4.7302], [-2.8413, 4.7307, 12.2833], [-2.8216, 2.8504, 10.384], [-4.725, 4.7397, 10.4088], [-4.7218, 2.843, 12.2815], [0.9599, 8.4588, 12.2398], [0.9015, 6.5231, 10.3103], [-0.9416, 8.4716, 10.3668], [-0.9536, 6.6056, 12.2715], [-2.8217, 4.7085, 4.731], [-2.8427, 2.8304, 2.8322], [-4.7227, 4.7152, 17.9464], [-4.7264, 2.8211, 4.7107], [-6.6243, -2.8341, 8.4996], [-6.622, -4.7195, 6.6081], [-0.9674, 4.7277, 14.1675], [-8.5258, -4.7274, 8.4967], [-2.8165, 0.956, 8.4826], [-2.84, -0.9472, 6.6055], [-4.7226, 0.9334, 6.5965], [-4.7413, -0.9344, 8.4744], [-6.6183, 4.7239, 16.056], [-6.6203, 2.8384, 14.1663], [-8.5193, 4.723, 14.161], [-8.5069, 2.82, 16.0453], [-2.813, 8.4899, 16.072], [-2.8687, 6.6466, 14.1539], [-4.8162, 8.5999, 14.2773], [-4.7232, 6.6158, 16.0642], [-6.6016, 4.7354, 8.5143], [-6.5799, 2.8134, 6.6229], [-0.8784, 12.2864, 14.1951], [-8.4429, 2.8132, 8.5327], [-2.8418, 8.5029, 8.5049], [-2.8236, 6.6008, 6.6239], [-12.2762, 0.9462, 14.1721], [-4.7247, 6.6221, 8.516], [-6.6145, 0.9646, 12.2676], [-6.6332, -0.9229, 10.3584], [-8.4979, 0.9436, 10.3977], [-8.5024, -0.9392, 12.2769], [0.0237, 0.0227, 0.027], [1.8529, 1.8861, 1.8875], [-3.7935, -0.0166, 3.7648], [-1.9456, 1.8743, 5.6469], [-0.0452, 3.8032, 3.745], [1.8851, 5.786, 5.5842], [-3.7945, -3.7789, 7.5442], [-1.8778, -1.8766, 9.4071], [-0.0219, -0.0246, 7.5802], [1.9431, 1.8027, 9.5386], [3.9943, 3.7545, 7.6134], [-1.8828, -1.8784, 1.916], [-7.5547, -0.0084, 7.5447], [-5.6531, 1.9025, 9.4422], [-3.7647, 3.7798, 7.5592], [-1.9468, 5.6834, 9.4629], [-0.02, 7.5762, 7.5261], [1.8782, 9.4342, 9.4389], [-3.7819, 0.0549, 11.2937], [-1.8937, 1.9005, 13.2369], [-0.0181, 3.7579, 11.3604], [-5.683, -1.9024, 5.6443], [-11.3136, -0.0209, 11.3606], [-9.4541, 1.8982, 13.2219], [-7.548, 3.7886, 11.346], [-5.6821, 5.6846, 13.2385], [-3.7991, 7.5708, 11.3562], [-1.8555, 9.3986, 13.2431], [0.0475, 11.3051, 11.3121], [-5.6476, 5.6599, 5.6811], [-3.7917, 3.7825, 15.116], [-9.4577, -1.8891, 9.4333], [4.7324, 4.713, 4.7178]]}}}}, "for reference, copper's vacancy, calculated alike": {"migration barrier, eV": {"r²SCAN": 0.81, "PBEsol": 0.82, "RPBE": 0.69}, "activation energy, with its formation, eV": {"r²SCAN": 1.96, "PBEsol": 2.07, "RPBE": 1.68}}, "run_times": ["r²SCAN relaxation of the crystal, and its stresses in each functional, in our DFT code (6 atoms): 34 s on 16 vCPUs (AMD EPYC).", "r²SCAN relaxation in our DFT code (96 atoms): 10 s on 16 vCPUs (AMD EPYC).", "r²SCAN single point, with a search for lower electronic states, in our DFT code (96 atoms): 374 s on 16 vCPUs (AMD EPYC).", "PBEsol single point, with a search for lower electronic states, in our DFT code (96 atoms): 91 s on 16 vCPUs (Intel Xeon).", "RPBE single point, with a search for lower electronic states, in our DFT code (96 atoms): 99 s on 16 vCPUs (AMD EPYC).", "r²SCAN vibrations in our DFT code, 4 runs (95 to 96 atoms): 9 to 320 s each on one H200.", "search for forms and paths on a learned potential (95 atoms): 323 s on 16 vCPUs (AMD EPYC).", "r²SCAN single points on proposed structures in our DFT code, 2 runs (95 atoms): 113 to 137 s each on 16 vCPUs (AMD EPYC).", "r²SCAN relaxation in our DFT code, 3 runs (95 atoms): 8 to 9 s each on one H200.", "r²SCAN climbing-image elastic band in our DFT code, 4 runs (95 atoms): 12 to 15 s each on one H200.", "r²SCAN single point, with a search for lower electronic states, in our DFT code, 7 runs (95 atoms): 22 to 35 s each on one H200.", "PBEsol single point, with a search for lower electronic states, in our DFT code, 7 runs (95 atoms): 10 to 15 s each on one H200.", "RPBE single point, with a search for lower electronic states, in our DFT code, 7 runs (95 atoms): 11 to 17 s each on one H200."]}